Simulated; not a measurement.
{"material": "P6₃/mcm Zr₅Al₃C(10-10) on I4₁/amd TiO₂(112)", "family": "metals on semiconductors and insulators", "design": {"substrate": "TiO2 I4_1/amd", "film": "Zr5Al3C", "fit": 1}, "method": "One abrupt interface between two stoichiometric slabs in vacuum, at 0 K, with the film strained to the substrate. Indices are on the axes of each space group's standard setting. Each crystal was relaxed beforehand in r²SCAN+rVV10 in VASP. The learned potential PET-MAD ranked its faces and endings, and with D3 chose the arrangement, and but for magnetic metals and some other magnets set the film's thinning and inner displacements and each slab's far face, which DFT holds as they are. r²SCAN+rVV10 in our DFT code (PAW, 480 eV, dipole correction) relaxed up to 6 Å on each side of the interface, and the same atoms of each slab alone, for up to three pairs of endings. The values are those of the pair with the highest work of separation less the cost of its two cuts, which is the potential's less what the bare slabs gain in DFT. Band edges are those of the unstrained bulk crystals in HSE06, plus any spin–orbit shift from r²SCAN in VASP, lined up by the atoms' potentials in each slab's middle, and followed to the interface along any field there.", "check_against_measurements": {"summary": "The barriers were compared with published measurements on 249 pairs, whatever face was measured and with a pair's two barriers related by its measured gap, and were 0.45 eV off for electrons and 0.53 for holes (root mean square), with the largest misses on wide gaps. Their differences between two substrates under one metal beat predicting none, though for electrons only narrowly without the gaps of over 5 eV, but those between two metals on one substrate didn't: they were 0.44 eV off against 0.38, though 70% of those measured at 0.2 eV or more had the right sign. The works were compared with those of 62 pairs, mostly from liquid drops on ceramics or glass and then raised by 28% (the median by which the solid metals' calculated surface energies exceed their liquids' measured surface tensions), and were 0.76 J/m² too high on average, most of all on nitrides, SiC and diamond, and their differences were worse than predicting none (1.04 against 0.54 J/m²). The dipole is unchecked. Where two metals' barriers were calculated to differ by 0.65 eV or more, the measured difference was typically a third of that, so a ranking of metals is the calculation's, and may not hold in real contacts. The 25 electron barriers that were calculated at 0.6 eV or less, with 1.5 eV or more for holes, were 0.5 eV too low on average. About a fifth of the library was added after this comparison: most of its magnets, ordered alloys and semimetals, every crystal of over 24 atoms, and those with Pr, Nd or a noble gas. Eleven electron barriers with those metals, seven of them Cr's, were then 0.77 eV off, or 0.43 without Cr on BN, which was 2.2 eV too low. Three more were stopped unfinished.", "properties": {"electron barrier": {"bar": "missed, with an error in a change of substrate of 0.63 eV, against a bar of 0.40 and 1.31 for predicting no change", "least_change_taken_as_resolved": "0.65 eV"}, "hole barrier": {"bar": "missed, with an error in a change of substrate of 0.80 eV, against a bar of 0.40 and 1.71 for predicting no change", "least_change_taken_as_resolved": "0.8 eV"}}, "failed": {"a barrier's change between two metals on one substrate": "an error of 0.44 eV, against a bar of 0.40 and 0.38 for predicting no change", "work of separation": "an error in a change of 1.04 J/m², against a bar of 0.45 and 0.54 for predicting no change"}}, "known_limit": "Against measurements of liquid metals on crystals with a gap, this method's works of separation did worse than predicting no change. They are those of ideal, clean faces, and can be many times the measured ones, above all on diamond, SiC and nitrides. Our DFT code often warns that a k-mesh, which is shifted off Γ, lacks the crystal's symmetry. For 107 bulk crystals with that warning, the HSE06 gaps were within 0.1 eV of VASP's. Its effect on the slabs is untested.", "warnings": ["Nothing tests how far the two crystals would react in time, or whether this interface could be grown. Other faces, endings or oxygen contents can give very different values."], "caution": "Some of these results are doubtful; see the notes after them.", "substrate": {"formula": "TiO2", "space_group": "I4_1/amd", "lattice_lengths_A": [3.785, 3.785, 9.516], "face": "(112)", "cells_in_the_ending": 1, "outer_planes_before_relaxing": "O₂, Ti₂ at 1.0 Å, O₂ at 1.9 Å, O₂ at 2.3 Å", "on_the_relaxed_bare_face": "each element's outermost atom lies at a depth of 0.0 Å for O and 1.0 Å for Ti", "hse06_gap_eV": 3.59, "r2scan_rvv10_gap_without_spin_orbit_coupling_eV": 2.48, "spin_orbit_coupling_included": false, "bare_ionisation_energy_eV": 8.77, "bare_electron_affinity_eV": 5.17}, "film": {"formula": "Zr5Al3C", "space_group": "P6_3/mcm", "lattice_lengths_A": [8.297, 8.297, 5.617], "face": "(10-10)", "cells_in_the_ending": 1, "outer_planes_before_relaxing": "Al₂, Zr₂ at 0.5 Å, Zr₂ at 1.3 Å, Zr₂Al₂C₂ at 2.9 Å", "on_the_relaxed_bare_face": "each element's outermost atom lies at a depth of 0.0 Å for Al, 0.4 Å for Zr and 3.0 Å for C", "note": "The lattice lengths are the unstrained crystal's, and the bare levels the strained film's.", "bare_work_function_eV": 4.54}, "fit": "2 cells of Zr₅Al₃C(10-10) on 3 of TiO₂(112), with [0001] along [11-1], in 87.7 Å² and 216 atoms; the film is strained by −2.8% and −3.2% in the plane and +2.1% along its normal", "values": {"electron_barrier_eV": 0.18, "hole_barrier_eV": 3.41, "work_of_separation_J_per_m2": 1.72, "shortest_distance_across_A": 1.82, "interface_dipole_eV": -0.81}, "standard_errors": {"electron_barrier_eV": 0.2, "hole_barrier_eV": 0.2, "interface_dipole_eV": 0.2}, "definitions": {"electron_barrier_eV": "The substrate's conduction edge less the Fermi level.", "hole_barrier_eV": "The Fermi level less the substrate's valence edge.", "work_of_separation_J_per_m2": "The energy to part the interface into two relaxed slabs, with the film still strained.", "shortest_distance_across_A": "The shortest distance between an atom of the substrate and one of the film.", "interface_dipole_eV": "How far joining raises the film's levels against the substrate's, from where a common vacuum level puts them.", "standard_errors": "Rough allowances for tied endings, a field in a slab, charge in r²SCAN's bands or a semimetal's gap on the k-mesh. They aren't statistical, and leave out the method's own error."}, "search": ["the learned potential PET-MAD, with D3's dispersion, relaxed 32 placings, and has a work of separation of 1.99 J/m² for this one", "TiO₂ ends, before relaxing and in one cell of its face, in O₂, Ti₂ at 1.0 Å, O₂ at 1.9 Å, O₂ at 2.3 Å", "Zr₅Al₃C ends, before relaxing and in one cell of its face, in Al₂, Zr₂ at 0.5 Å, Zr₂ at 1.3 Å, Zr₂Al₂C₂ at 2.9 Å"], "other_endings": [], "bonding": "shortest distance across 1.82 Å (Al–O, the film's atom first); contacts within 1.17 times their covalent radii and 0.7 Å of both atoms' shortest: Al–O 3.4 per nm² at 1.82–1.87 Å, Zr–O 13.7 per nm² at 2.19–2.40 Å, Zr–Ti 2.3 per nm² at 2.87 Å, Al–Ti 1.1 per nm² at 2.99 Å", "structure": {"cell_A": [[0.0, 5.459, 0.0], [-16.06, 0.0, 0.0], [0.0, 0.0, 46.08]], "symbols": "O O Ti Ti O O O O Ti Ti O O O O Ti Ti O O O O Ti Ti O O O O Ti Ti O O O O Ti Ti O O O O Ti Ti O O O O Ti Ti O O O O Ti Ti O O O O Ti Ti O O O O Ti Ti O O O O Ti Ti O O O O Ti Ti O O O O Ti Ti O O O O Ti Ti O O O O Ti Ti O O O O Ti Ti O O O O Ti Ti O O O O Ti Ti O O O O Ti Ti O O O O Ti Ti O O O O Ti Ti O O O O Ti Ti O O O O Ti Ti O O Al Al Zr Zr Zr Zr Zr Zr Al Al C C Zr Zr Zr Zr Al Al Al Al Zr Zr Zr Zr Zr Zr Al Al C C Zr Zr Zr Zr Al Al Al Al Zr Zr Zr Zr Zr Zr Al Al C C Zr Zr Zr Zr Al Al Al Al Zr Zr Zr Zr Zr Zr Al Al C C Zr Zr Zr Zr Al Al", "substrate_atoms": 144, "positions_from_the_learned_potential_A": [[-6.62, 4.95, 6.82], [-5.43, 2.22, 6.82], [-6.48, 1.0, 7.8], [-5.57, 3.73, 7.8], [-5.29, 0.15, 8.8], [-6.76, 2.88, 8.8], [-9.37, 3.52, 9.06], [-8.03, 0.79, 9.06], [-9.29, 5.18, 10.08], [-8.11, 2.45, 10.09], [-8.02, 4.19, 11.05], [-9.38, 1.46, 11.05], [-6.72, 2.12, 11.44], [-5.33, 4.85, 11.44], [-6.69, 3.83, 12.4], [-5.35, 1.1, 12.4], [-5.35, 2.83, 13.37], [-6.69, 0.1, 13.37], [-9.37, 0.79, 13.76], [-8.03, 3.52, 13.76], [-9.37, 2.52, 14.73], [-8.03, 5.25, 14.73], [-8.03, 1.52, 15.7], [-9.37, 4.25, 15.7], [-6.69, 4.94, 16.09], [-5.35, 2.21, 16.09], [-6.69, 1.21, 17.06], [-5.35, 3.94, 17.06], [-5.35, 0.21, 18.04], [-6.69, 2.94, 18.04], [-9.37, 3.62, 18.42], [-8.03, 0.9, 18.42], [-9.37, 5.35, 19.4], [-8.03, 2.62, 19.4], [-7.99, 4.37, 20.33], [-9.41, 1.64, 20.34], [-6.66, 2.28, 20.78], [-5.32, 5.04, 20.77], [-6.65, 4.03, 21.64], [-5.29, 1.32, 21.78], [-5.49, 3.0, 22.84], [-6.49, 0.22, 22.79], [-9.31, 1.02, 22.93], [-8.09, 3.77, 22.89], [-9.32, 2.75, 23.87], [-8.03, 0.02, 23.85], [-7.97, 1.73, 24.94], [-9.3, 4.46, 25.01], [-1.26, 4.95, 6.82], [-0.08, 2.22, 6.82], [-1.13, 1.0, 7.8], [-0.22, 3.73, 7.8], [-15.99, 0.15, 8.8], [-1.41, 2.88, 8.8], [-4.02, 3.52, 9.06], [-2.67, 0.79, 9.06], [-3.93, 5.18, 10.08], [-2.76, 2.45, 10.09], [-2.67, 4.19, 11.05], [-4.03, 1.46, 11.05], [-1.36, 2.12, 11.44], [-16.04, 4.85, 11.44], [-1.34, 3.83, 12.4], [-0.0, 1.1, 12.4], [-0.0, 2.83, 13.37], [-1.34, 0.1, 13.37], [-4.01, 0.79, 13.76], [-2.68, 3.52, 13.76], [-4.01, 2.52, 14.73], [-2.68, 5.25, 14.73], [-2.68, 1.52, 15.7], [-4.01, 4.25, 15.7], [-1.34, 4.94, 16.09], [-0.0, 2.21, 16.09], [-1.34, 1.21, 17.06], [0.0, 3.94, 17.06], [-0.0, 0.21, 18.04], [-1.34, 2.94, 18.04], [-4.01, 3.62, 18.42], [-2.68, 0.9, 18.42], [-4.01, 5.35, 19.4], [-2.68, 2.62, 19.4], [-2.7, 4.33, 20.44], [-3.98, 1.61, 20.43], [-1.34, 2.28, 20.78], [-0.02, 5.0, 20.78], [-1.37, 4.09, 21.75], [-0.04, 1.29, 21.71], [-0.12, 2.98, 22.78], [-1.27, 0.24, 22.78], [-3.91, 1.15, 23.21], [-2.69, 3.79, 23.28], [-4.09, 2.92, 24.06], [-2.71, 0.09, 24.18], [-1.64, 1.58, 25.04], [-4.42, 4.55, 25.09], [-11.97, 4.95, 6.82], [-10.78, 2.22, 6.82], [-11.83, 1.0, 7.8], [-10.92, 3.73, 7.8], [-10.64, 0.15, 8.8], [-12.11, 2.88, 8.8], [-14.73, 3.52, 9.06], [-13.38, 0.79, 9.06], [-14.64, 5.18, 10.08], [-13.47, 2.45, 10.09], [-13.37, 4.19, 11.05], [-14.73, 1.46, 11.05], [-12.07, 2.12, 11.44], [-10.68, 4.85, 11.44], [-12.04, 3.83, 12.4], [-10.71, 1.1, 12.4], [-10.71, 2.83, 13.37], [-12.04, 0.1, 13.37], [-14.72, 0.79, 13.76], [-13.38, 3.52, 13.76], [-14.72, 2.52, 14.73], [-13.38, 5.25, 14.73], [-13.38, 1.52, 15.7], [-14.72, 4.25, 15.7], [-12.04, 4.94, 16.09], [-10.71, 2.21, 16.09], [-12.04, 1.21, 17.06], [-10.71, 3.94, 17.06], [-10.71, 0.21, 18.04], [-12.04, 2.94, 18.04], [-14.72, 3.62, 18.42], [-13.38, 0.9, 18.42], [-14.72, 5.35, 19.4], [-13.38, 2.62, 19.4], [-13.41, 4.34, 20.43], [-14.74, 1.6, 20.39], [-12.08, 2.29, 20.78], [-10.73, 5.0, 20.78], [-12.05, 4.03, 21.73], [-10.72, 1.31, 21.67], [-10.84, 2.96, 22.77], [-11.92, 0.25, 22.85], [-14.57, 1.07, 23.12], [-13.4, 3.76, 23.22], [-14.82, 2.8, 23.99], [-13.33, 0.03, 23.99], [-14.99, 1.84, 25.65], [-15.32, 4.44, 25.04], [-7.02, 1.73, 39.26], [-10.08, 4.5, 39.26], [-4.53, 3.11, 38.81], [-4.54, 0.38, 38.74], [-7.6, 4.47, 37.89], [-9.49, 1.75, 37.89], [-6.72, 1.74, 36.3], [-10.39, 4.49, 36.31], [-11.82, 1.78, 36.34], [-5.28, 4.43, 36.34], [-8.55, 3.11, 36.28], [-8.55, 0.38, 36.28], [-9.49, 1.75, 34.66], [-7.61, 4.47, 34.66], [-12.56, 3.12, 33.86], [-12.57, 0.38, 33.92], [-10.13, 4.5, 33.39], [-6.97, 1.72, 33.39], [-10.98, 1.72, 31.93], [-6.12, 4.5, 31.93], [-8.55, 3.11, 31.46], [-8.55, 0.38, 31.4], [-11.63, 4.47, 30.64], [-5.47, 1.75, 30.65], [-10.74, 1.73, 28.99], [-6.35, 4.49, 28.96], [-7.81, 1.77, 28.99], [-9.29, 4.44, 28.98], [-12.57, 3.1, 29.03], [-12.58, 0.37, 29.01], [-5.48, 1.77, 27.47], [-11.62, 4.47, 27.42], [-8.49, 3.11, 26.55], [-8.57, 0.39, 26.58], [-6.03, 4.57, 25.99], [-11.12, 1.76, 26.08], [-15.05, 1.73, 39.26], [-2.05, 4.5, 39.26], [-12.56, 3.11, 38.81], [-12.57, 0.38, 38.74], [-15.63, 4.47, 37.89], [-1.46, 1.75, 37.89], [-14.75, 1.74, 36.3], [-2.36, 4.49, 36.31], [-3.79, 1.78, 36.34], [-13.31, 4.43, 36.34], [-0.52, 3.11, 36.28], [-0.52, 0.38, 36.28], [-1.46, 1.75, 34.66], [-15.64, 4.47, 34.66], [-4.53, 3.12, 33.86], [-4.54, 0.38, 33.92], [-2.1, 4.5, 33.39], [-15.0, 1.72, 33.39], [-2.95, 1.72, 31.93], [-14.15, 4.5, 31.93], [-0.52, 3.11, 31.46], [-0.52, 0.38, 31.4], [-3.59, 4.47, 30.63], [-13.5, 1.75, 30.64], [-2.69, 1.74, 29.06], [-14.43, 4.48, 29.06], [-15.87, 1.78, 28.96], [-1.26, 4.46, 28.94], [-4.52, 3.12, 29.02], [-4.51, 0.38, 29.02], [-13.56, 1.74, 27.37], [-3.58, 4.47, 27.31], [-0.58, 3.11, 26.46], [-0.47, 0.4, 26.5], [-14.08, 4.46, 26.39], [-2.99, 1.73, 26.32]], "relaxed_positions_A": [[-6.62, 4.95, 6.82], [-5.43, 2.22, 6.82], [-6.48, 1.0, 7.8], [-5.57, 3.73, 7.8], [-5.29, 0.15, 8.8], [-6.76, 2.88, 8.8], [-9.37, 3.52, 9.06], [-8.03, 0.79, 9.06], [-9.29, 5.18, 10.08], [-8.11, 2.45, 10.09], [-8.02, 4.19, 11.05], [-9.38, 1.46, 11.05], [-6.72, 2.12, 11.44], [-5.33, 4.85, 11.44], [-6.69, 3.83, 12.4], [-5.35, 1.1, 12.4], [-5.35, 2.83, 13.37], [-6.69, 0.1, 13.37], [-9.37, 0.79, 13.76], [-8.03, 3.52, 13.76], [-9.37, 2.52, 14.73], [-8.03, 5.25, 14.73], [-8.03, 1.52, 15.7], [-9.37, 4.25, 15.7], [-6.69, 4.94, 16.09], [-5.35, 2.21, 16.09], [-6.69, 1.21, 17.06], [-5.35, 3.94, 17.06], [-5.35, 0.21, 18.04], [-6.69, 2.94, 18.04], [-9.37, 3.62, 18.42], [-8.03, 0.9, 18.42], [-9.37, 5.35, 19.4], [-8.03, 2.62, 19.4], [-7.98, 4.37, 20.34], [-9.4, 1.63, 20.35], [-6.66, 2.28, 20.8], [-5.31, 5.04, 20.79], [-6.66, 4.03, 21.65], [-5.29, 1.31, 21.78], [-5.46, 3.01, 22.84], [-6.5, 0.21, 22.83], [-9.32, 1.0, 22.92], [-8.1, 3.74, 22.91], [-9.32, 2.7, 23.88], [-8.07, -0.02, 23.85], [-8.01, 1.68, 24.95], [-9.29, 4.42, 25.03], [-1.26, 4.95, 6.82], [-0.08, 2.22, 6.82], [-1.13, 1.0, 7.8], [-0.22, 3.73, 7.8], [-15.99, 0.15, 8.8], [-1.41, 2.88, 8.8], [-4.02, 3.52, 9.06], [-2.67, 0.79, 9.06], [-3.93, 5.18, 10.08], [-2.76, 2.45, 10.09], [-2.67, 4.19, 11.05], [-4.03, 1.46, 11.05], [-1.36, 2.12, 11.44], [-16.04, 4.85, 11.44], [-1.34, 3.83, 12.4], [0.0, 1.1, 12.4], [0.0, 2.83, 13.37], [-1.34, 0.1, 13.37], [-4.01, 0.79, 13.76], [-2.68, 3.52, 13.76], [-4.01, 2.52, 14.73], [-2.68, 5.25, 14.73], [-2.68, 1.52, 15.7], [-4.01, 4.25, 15.7], [-1.34, 4.94, 16.09], [0.0, 2.21, 16.09], [-1.34, 1.21, 17.06], [0.0, 3.94, 17.06], [0.0, 0.21, 18.04], [-1.34, 2.94, 18.04], [-4.01, 3.62, 18.42], [-2.68, 0.9, 18.42], [-4.01, 5.35, 19.4], [-2.68, 2.62, 19.4], [-2.69, 4.34, 20.43], [-3.99, 1.62, 20.42], [-1.35, 2.29, 20.8], [-0.01, 5.02, 20.79], [-1.36, 4.09, 21.75], [-0.03, 1.31, 21.71], [-0.1, 2.98, 22.79], [-1.24, 0.24, 22.82], [-3.9, 1.14, 23.21], [-2.68, 3.78, 23.27], [-4.08, 2.91, 24.05], [-2.69, 0.08, 24.17], [-1.67, 1.62, 25.08], [-4.39, 4.52, 25.07], [-11.97, 4.95, 6.82], [-10.78, 2.22, 6.82], [-11.83, 1.0, 7.8], [-10.92, 3.73, 7.8], [-10.64, 0.15, 8.8], [-12.11, 2.88, 8.8], [-14.73, 3.52, 9.06], [-13.38, 0.79, 9.06], [-14.64, 5.18, 10.08], [-13.47, 2.45, 10.09], [-13.37, 4.19, 11.05], [-14.73, 1.46, 11.05], [-12.07, 2.12, 11.44], [-10.68, 4.85, 11.44], [-12.04, 3.83, 12.4], [-10.71, 1.1, 12.4], [-10.71, 2.83, 13.37], [-12.04, 0.1, 13.37], [-14.72, 0.79, 13.76], [-13.38, 3.52, 13.76], [-14.72, 2.52, 14.73], [-13.38, 5.25, 14.73], [-13.38, 1.52, 15.7], [-14.72, 4.25, 15.7], [-12.04, 4.94, 16.09], [-10.71, 2.21, 16.09], [-12.04, 1.21, 17.06], [-10.71, 3.94, 17.06], [-10.71, 0.21, 18.04], [-12.04, 2.94, 18.04], [-14.72, 3.62, 18.42], [-13.38, 0.9, 18.42], [-14.72, 5.35, 19.4], [-13.38, 2.62, 19.4], [-13.4, 4.35, 20.42], [-14.73, 1.61, 20.39], [-12.08, 2.29, 20.77], [-10.71, 4.99, 20.78], [-12.04, 4.02, 21.72], [-10.75, 1.28, 21.66], [-10.85, 2.94, 22.78], [-11.93, 0.24, 22.82], [-14.57, 1.07, 23.1], [-13.4, 3.74, 23.18], [-14.79, 2.77, 23.99], [-13.36, -0.01, 23.97], [-15.01, 1.83, 25.65], [-15.29, 4.46, 25.04], [-7.02, 1.75, 39.29], [-10.09, 4.52, 39.29], [-4.53, 3.13, 38.84], [-4.54, 0.4, 38.76], [-7.61, 4.49, 37.92], [-9.5, 1.77, 37.92], [-6.72, 1.76, 36.33], [-10.39, 4.51, 36.34], [-11.83, 1.8, 36.37], [-5.28, 4.45, 36.37], [-8.56, 3.13, 36.31], [-8.56, 0.4, 36.31], [-9.49, 1.77, 34.69], [-7.62, 4.49, 34.69], [-12.57, 3.14, 33.89], [-12.57, 0.4, 33.95], [-10.13, 4.52, 33.42], [-6.97, 1.74, 33.42], [-10.99, 1.74, 31.96], [-6.12, 4.52, 31.95], [-8.56, 3.13, 31.49], [-8.55, 0.4, 31.43], [-11.63, 4.49, 30.66], [-5.48, 1.78, 30.68], [-10.74, 1.75, 29.0], [-6.36, 4.52, 28.97], [-7.82, 1.8, 29.04], [-9.28, 4.45, 29.02], [-12.58, 3.13, 29.05], [-12.58, 0.39, 29.03], [-5.46, 1.8, 27.51], [-11.63, 4.5, 27.45], [-8.43, 3.13, 26.57], [-8.65, 0.4, 26.63], [-6.01, 4.59, 26.0], [-11.15, 1.81, 26.07], [-15.05, 1.75, 39.29], [-2.06, 4.52, 39.29], [-12.56, 3.13, 38.84], [-12.57, 0.4, 38.76], [-15.64, 4.49, 37.92], [-1.47, 1.77, 37.92], [-14.75, 1.76, 36.33], [-2.36, 4.51, 36.34], [-3.8, 1.8, 36.37], [-13.31, 4.45, 36.37], [-0.53, 3.13, 36.31], [-0.53, 0.4, 36.31], [-1.46, 1.77, 34.69], [-15.64, 4.49, 34.69], [-4.54, 3.14, 33.89], [-4.54, 0.4, 33.95], [-2.1, 4.52, 33.42], [-15.0, 1.74, 33.42], [-2.96, 1.74, 31.96], [-14.15, 4.52, 31.95], [-0.53, 3.13, 31.49], [-0.52, 0.4, 31.43], [-3.61, 4.5, 30.65], [-13.5, 1.77, 30.65], [-2.7, 1.77, 29.1], [-14.43, 4.51, 29.07], [-15.88, 1.8, 28.99], [-1.26, 4.48, 28.97], [-4.51, 3.14, 29.04], [-4.51, 0.41, 29.04], [-13.58, 1.76, 27.4], [-3.58, 4.49, 27.33], [-0.58, 3.12, 26.47], [-0.44, 0.41, 26.48], [-14.05, 4.43, 26.38], [-2.99, 1.72, 26.36]], "largest_force_eV_per_A": 0.034}, "notes_on_the_results": {"warnings": ["The Fermi level has reached r²SCAN's own conduction band, whose carriers hold it back, so the barriers are less sure. The edges are read just behind the relaxed atoms.", "The joined cell has rearranged, moving an atom of O in TiO₂ by 1.7 Å, and another search could end elsewhere.", "The crystals have begun to react or mix, and the values include that. These atoms have lost at least half of their shortest bonds to their own crystal, and are bonded to the other: 1 O of TiO₂ (from Ti to Al) and 1 O of TiO₂ (from Ti to Zr)."]}, "run_times": ["structure search with the learned potential PET-MAD and D3 (216 atoms): 806 s on 16 vCPUs (AMD EPYC).", "r²SCAN+rVV10 potentials and edges of a bulk crystal in our DFT code (6 atoms): 7 s on 16 vCPUs (Intel Xeon).", "HSE06 band edges of a bulk crystal in our DFT code (6 atoms): 8 s on 16 vCPUs (AMD EPYC).", "r²SCAN+rVV10 relaxation of a slab in our DFT code, 3 runs (72 to 216 atoms): 162 to 630 s each on 16 vCPUs (AMD EPYC, Intel Xeon).", "r²SCAN+rVV10 single point of a slab in our DFT code, 3 runs (72 to 216 atoms): 55 to 428 s each on 16 vCPUs (AMD EPYC, Intel Xeon)."]}